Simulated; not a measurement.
{"formula": "MgCo4B4", "space_group": "Cmme", "property": "magnetic ground state among collinear orders", "method": {"name": "r²SCAN", "program": "dft", "known_error": "On metals of V to Ni other than oxides and halides in our tests, it told rightly whether a magnet has a net moment or is an antiferromagnet in 82 of 96, made strong magnets' net moments 14% too large on average, and gave moments to 13 of 22 that have no magnetic order. Its competing phases and elements may have used any of our builds. Put on one zero, their energies agreed within 0.13 meV per atom in nine of ten, but about one magnetic run in fifty ended in another state."}, "notes": ["The moments are spins alone, and a site's is that within a sphere whose radius is about 0.4 of its atom's shortest bond.", "A label such as Co1 counts that element's sites, in the structure's order.", "Plain r²SCAN's moments in the antiferromagnetic metals that we tested were about right where the measured ones are large, but 1 to 2 μB too high where those are about 2 μB or less. Plain r²SCAN also gives moments, small or large, to many metals that have no magnetic order."], "caution": "Some of these results are doubtful; see the notes after them.", "values": {"magnetic_order": "antiferromagnetic", "kind_of_order_is_decided_in_this_method": true, "net_moment_μB_per_formula_unit": 0.0, "site_moments_μB": {"Co1": [0.58, -0.58], "Co2": [0.14, -0.14]}, "list_of_orders_from_another_structure_or_filling": [{"order": "spins opposed in half of the Co–Co pairs at 2.59 Å and all at 3.60 Å", "energy_meV_per_magnetic_atom": -1.2}, {"order": "parallel spins (0.2 μB on Co)", "energy_meV_per_magnetic_atom": 0}]}, "structure": {"cell": {"a": 9.43, "b": 9.435, "c": 3.86}, "sites": [["Mg", "4a", 0.25, 0, 0], ["Co", "8m", 0, 0.1198, 0.3624], ["Co", "8n", 0.1294, 0.25, 0.8625], ["B", "8m", 0, 0.0729, 0.8572], ["B", "8n", 0.1783, 0.25, 0.3578]], "relaxed_in": "r²SCAN", "starting_structure": "a guess, made by putting other elements into a known structure and scaling its cell"}, "ground_state": {"method": "r²SCAN", "program": "dft", "energy_above_hull_meV_per_atom": 0}, "notes_on_the_results": {"notes": ["By their coarse meshes of k-points, the list's energies can be several meV off.", "The runs in the list of orders had another structure, spin state or filling of the orbitals than the ground state, so their energies don't measure the coupling of its spins.", "The crystal's relaxation began in space group P4_2/n with 18 atoms in the primitive cell, and didn't keep that symmetry.", "Spins are parallel out to 2.50 Å, and opposed in all of the Co1–Co1 pairs at 3.60 Å and in all at 3.86 Å.", "This is the lowest state found from 37 collinear starts. The list's distances and energies, per magnetic atom, are from rougher runs with fewer k-points, on one structure from earlier in the search, far from the final one. The order that ends lowest has all at 3.60 Å opposed. With the two compared states relaxed and with the full k-points, this state lies 9.1 meV per magnetic atom below parallel spins. The atoms that count as magnetic here are half of the Co.", "Parallel spins gain 22 meV per magnetic atom by a distortion that changes the crystal's symmetry, to which an opposed order led, and the comparison allows for that."]}}